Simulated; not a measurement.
{"solid": "Rh2P", "about": "A crystal that was tested as a rival to conductors in their atomic layer deposition. It may be unstable, or no solid at these temperatures. It was relaxed from a database's structure, with no shaking. No other forms were searched, so this needn't be the lowest or the usual one.", "method": "Plane-wave PAW DFT, with no Hubbard U or spin–orbit coupling. rev-vdW-DF2 made the structures, and the other functionals are single points on those. Each energy had a search for lower electronic states, and is extrapolated to no smearing. optB88-vdW is close kin to rev-vdW-DF2, so their agreement shows little, and RPBE has no dispersion, which leaves layered and molecular crystals strained or unbound. Every functional's thermal terms come from rev-vdW-DF2's harmonic phonons (by phonopy), at a fixed volume, with no electronic, magnetic or configurational entropy. Melting, sublimation and other changes of phase are ignored.", "lab_check": "This sort of solid hasn't been checked against measurements here.", "formation_in_eV_an_atom": {"from": "solid Rh and black phosphorus", "static_energy": {"rev-vdW-DF2": -0.721, "r²SCAN+rVV10": -0.837, "optB88-vdW": -0.685, "RPBE": -0.758}, "agreement_on_that": "The methods agree on the sign, and range over 0.15 eV an atom, or 20% of their mean.", "enthalpy_at_298_K": {"rev-vdW-DF2": -0.72, "r²SCAN+rVV10": -0.836, "optB88-vdW": -0.684, "RPBE": -0.757}, "free_energy_at_200_°C": {"rev-vdW-DF2": -0.709, "r²SCAN+rVV10": -0.825, "optB88-vdW": -0.674, "RPBE": -0.746}, "free_energy_at_300_°C": {"rev-vdW-DF2": -0.707, "r²SCAN+rVV10": -0.823, "optB88-vdW": -0.671, "RPBE": -0.744}, "free_energy_at_400_°C": {"rev-vdW-DF2": -0.704, "r²SCAN+rVV10": -0.82, "optB88-vdW": -0.669, "RPBE": -0.742}}, "in_rev-vdW-DF2": {"space_group": "Fm-3m (225)", "volume_in_Å³_an_atom": 14.08, "shortest_distances_in_Å": {"P–Rh": 2.394, "Rh–Rh": 2.764}, "structure": {"cell": {"a_Å": 3.909, "b_Å": 3.909, "c_Å": 3.909, "alpha": 60.0, "beta": 60.0, "gamma": 60.0}, "fractional_positions": "P 0.0000 0.0000 0.0000; Rh 0.2500 0.2500 0.2500; Rh 0.7500 0.7500 0.7500"}, "phonons": {"atoms_in_the_supercell": 39, "highest_in_cm⁻¹_with_no_LO–TO_splitting": 406, "zero_point_energy_in_eV_an_atom": 0.042, "entropy_at_298_K_in_J/K_a_mole_of_formula_units": 79.9}}, "run_times": ["rev-vdW-DF2 relaxation of a crystal (3 atoms): 4 s on 16 vCPUs (AMD EPYC).", "rev-vdW-DF2 single point, with a search for lower electronic states (3 atoms): 9 s on 16 vCPUs (AMD EPYC).", "r²SCAN+rVV10 single point, with a search for lower electronic states (3 atoms): 9 s on 16 vCPUs (AMD EPYC).", "optB88-vdW single point, with a search for lower electronic states (3 atoms): 8 s on 16 vCPUs (AMD EPYC).", "RPBE single point, with a search for lower electronic states (3 atoms): 7 s on 16 vCPUs (AMD EPYC).", "rev-vdW-DF2 forces for phonopy's finite displacements, in the DFT code (39 atoms): 33 s on 16 vCPUs (AMD EPYC)."]}